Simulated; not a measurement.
{"material": "P4/mmm Ba₂Nb₅O₉(001) on Pmc2₁ ScAlN₂(110) [wurtzite (10-10)]", "family": "metals on semiconductors and insulators", "design": {"substrate": "ScAlN2", "film": "Ba2Nb5O9", "fit": 1}, "method": "One abrupt interface between two stoichiometric slabs in vacuum, at 0 K, with the film strained to the substrate. Indices are on the axes of each space group's standard setting. Each crystal was relaxed beforehand in r²SCAN+rVV10 in VASP. The learned potential PET-MAD ranked its faces and endings, and with D3 chose the arrangement, and but for magnetic metals and some other magnets set the film's thinning and inner displacements and each slab's far face, which DFT holds as they are. r²SCAN+rVV10 in our DFT code (PAW, 480 eV, dipole correction) relaxed up to 6 Å on each side of the interface, and the same atoms of each slab alone, for up to three pairs of endings. The values are those of the pair with the highest work of separation less the cost of its two cuts, which is the potential's less what the bare slabs gain in DFT. Band edges are those of the unstrained bulk crystals in HSE06, plus any spin–orbit shift from r²SCAN in VASP, lined up by the atoms' potentials in each slab's middle, and followed to the interface along any field there.", "check_against_measurements": {"summary": "The barriers were compared with published measurements on 249 pairs, whatever face was measured and with a pair's two barriers related by its measured gap, and were 0.45 eV off for electrons and 0.53 for holes (root mean square), with the largest misses on wide gaps. Their differences between two substrates under one metal beat predicting none, though for electrons only narrowly without the gaps of over 5 eV, but those between two metals on one substrate didn't: they were 0.44 eV off against 0.38, though 70% of those measured at 0.2 eV or more had the right sign. The works were compared with those of 62 pairs, mostly from liquid drops on ceramics or glass and then raised by 28% (the median by which the solid metals' calculated surface energies exceed their liquids' measured surface tensions), and were 0.76 J/m² too high on average, most of all on nitrides, SiC and diamond, and their differences were worse than predicting none (1.04 against 0.54 J/m²). The dipole is unchecked. Where two metals' barriers were calculated to differ by 0.65 eV or more, the measured difference was typically a third of that, so a ranking of metals is the calculation's, and may not hold in real contacts. The 25 electron barriers that were calculated at 0.6 eV or less, with 1.5 eV or more for holes, were 0.5 eV too low on average. About a fifth of the library was added after this comparison: most of its magnets, ordered alloys and semimetals, every crystal of over 24 atoms, and those with Pr, Nd or a noble gas. Eleven electron barriers with those metals, seven of them Cr's, were then 0.77 eV off, or 0.43 without Cr on BN, which was 2.2 eV too low. Three more were stopped unfinished.", "properties": {"electron barrier": {"bar": "missed, with an error in a change of substrate of 0.63 eV, against a bar of 0.40 and 1.31 for predicting no change", "least_change_taken_as_resolved": "0.65 eV"}, "hole barrier": {"bar": "missed, with an error in a change of substrate of 0.80 eV, against a bar of 0.40 and 1.71 for predicting no change", "least_change_taken_as_resolved": "0.8 eV"}}, "failed": {"a barrier's change between two metals on one substrate": "an error of 0.44 eV, against a bar of 0.40 and 0.38 for predicting no change", "work of separation": "an error in a change of 1.04 J/m², against a bar of 0.45 and 0.54 for predicting no change"}}, "known_limit": "Against measurements of liquid metals on crystals with a gap, this method's works of separation did worse than predicting no change. They are those of ideal, clean faces, and can be many times the measured ones, above all on diamond, SiC and nitrides.", "warnings": ["ScAlN₂ is a small ordered cell, which stands for a crystal whose mixed atoms are usually disordered. Its gap and band edges may differ from a random one's by a few tenths of an eV.", "Nothing tests how far the two crystals would react in time, or whether this interface could be grown. Other faces, endings or oxygen contents can give very different values."], "substrate": {"formula": "ScAlN2", "space_group": "Pmc2_1", "lattice_lengths_A": [3.322, 5.916, 4.934], "face": "(110)", "cells_in_the_ending": 1, "outer_planes_before_relaxing": "ScAlN₂, ScAlN₂ at 1.0 Å, ScAlN₂ at 3.0 Å", "on_the_relaxed_bare_face": "each element's outermost atom lies at a depth of 0.0 Å for Sc, 0.1 Å for N and 0.5 Å for Al", "hse06_gap_eV": 4.21, "r2scan_rvv10_gap_without_spin_orbit_coupling_eV": 3.37, "spin_orbit_coupling_included": false, "bare_ionisation_energy_eV": 5.17, "bare_electron_affinity_eV": 0.96}, "film": {"formula": "Ba2Nb5O9", "space_group": "P4/mmm", "lattice_lengths_A": [4.168, 4.168, 12.203], "face": "(001)", "cells_in_the_ending": 1, "outer_planes_before_relaxing": "NbO₂, Nb₂O at 2.1 Å", "on_the_relaxed_bare_face": "each element's outermost atom lies at a depth of 0.0 Å for O, 0.1 Å for Nb and 6.2 Å for Ba", "note": "The lattice lengths are the unstrained crystal's, and the bare levels the strained film's.", "bare_work_function_eV": 2.86}, "fit": "6 cells of Ba₂Nb₅O₉(001) on 3 of ScAlN₂(110), with [100] along [1-11], in 100.4 Å² and 264 atoms; the film is strained by +0.9% and −4.6% in the plane and +1.4% along its normal", "values": {"electron_barrier_eV": 1.28, "hole_barrier_eV": 2.93, "work_of_separation_J_per_m2": 1.59, "shortest_distance_across_A": 1.91, "interface_dipole_eV": 0.61}, "standard_errors": {}, "definitions": {"electron_barrier_eV": "The substrate's conduction edge less the Fermi level.", "hole_barrier_eV": "The Fermi level less the substrate's valence edge.", "work_of_separation_J_per_m2": "The energy to part the interface into two relaxed slabs, with the film still strained.", "shortest_distance_across_A": "The shortest distance between an atom of the substrate and one of the film.", "interface_dipole_eV": "How far joining raises the film's levels against the substrate's, from where a common vacuum level puts them."}, "search": ["the learned potential PET-MAD, with D3's dispersion, relaxed 32 placings of 2 pairs of endings, and has a work of separation of 1.79 J/m² for this one", "ScAlN₂ ends, before relaxing and in one cell of its face, in ScAlN₂, ScAlN₂ at 1.0 Å, ScAlN₂ at 3.0 Å", "Ba₂Nb₅O₉ ends, before relaxing and in one cell of its face, in NbO₂, Nb₂O at 2.1 Å", "ScAlN₂'s indices are on its ordered cell's axes, and its (110) is the (10-10) face of its parent wurtzite"], "other_endings": ["in the same DFT with Ba₂Nb₅O₉ ending in BaO, NbO₂ at 2.1 Å, which ranks 0.57 J/m² behind: electron barrier 0.67 eV, hole barrier 3.54 eV, dipole +0.62 eV and work of separation 1.02 J/m², with a bare work function of 2.24 eV for Ba₂Nb₅O₉ and O–Sc nearest across (its joined cell's furthest atom, of Al, moved 0.68 Å; less sure, for a field in a slab)"], "bonding": "shortest distance across 1.91 Å (O–Al, the film's atom first); contacts within 1.17 times their covalent radii and 0.7 Å of both atoms' shortest: O–Al 2.0 per nm² at 1.91–1.94 Å, O–Sc 6.0 per nm² at 2.11–2.60 Å, Nb–N 6.0 per nm² at 2.14–2.51 Å, Nb–Sc 2.0 per nm² at 2.79–3.52 Å, Nb–Al 2.0 per nm² at 2.81–2.86 Å", "structure": {"cell_A": [[4.934, 6.784, 0.0], [-9.868, 6.784, 0.0], [0.0, 0.0, 44.8]], "symbols": "N Sc Al N N Al Sc N N Sc Al N N Al Sc N N Sc Al N N Al Sc N N Sc Al N N Al Sc N N Sc Al N N Al Sc N N Sc Al N N Al Sc N N Sc Al N N Al Sc N N Sc Al N N Al Sc N N Sc Al N N Al Sc N N Sc Al N N Al Sc N N Sc Al N N Al Sc N N Sc Al N N Al Sc N N Sc Al N N Al Sc N N Sc Al N N Al Sc N N Sc Al N N Al Sc N N Sc Al N N Al Sc N N Sc Al N N Al Sc N N Sc Al N N Al Sc N N Sc Al N N Al Sc N N Sc Al N N Al Sc N N Sc Al N N Al Sc N Ba O Nb O O O Ba O O Nb Nb Nb O Nb O O Ba O Nb O O O Ba O O Nb Nb Nb O Nb O O Ba O Nb O O O Ba O O Nb Nb Nb O Nb O O Ba O Nb O O O Ba O O Nb Nb Nb O Nb O O Ba O Nb O O O Ba O O Nb Nb Nb O Nb O O Ba O Nb O O O Ba O O Nb Nb Nb O Nb O O", "substrate_atoms": 168, "positions_from_the_learned_potential_A": [[-5.37, 4.73, 7.14], [-2.42, 11.46, 6.98], [-2.27, 8.01, 7.47], [-0.53, 7.91, 7.1], [-7.93, 6.41, 7.92], [-4.9, 13.14, 7.95], [-0.01, 9.66, 7.97], [-2.77, 9.68, 8.08], [-5.26, 6.38, 9.91], [-7.41, 6.29, 9.94], [-2.37, 9.66, 10.0], [-0.5, 9.54, 10.0], [-2.96, 8.08, 10.81], [-4.86, 7.99, 10.88], [-4.94, 4.52, 10.92], [-2.78, 11.26, 10.96], [-0.31, 8.01, 12.78], [-2.47, 7.97, 12.8], [-2.38, 11.28, 12.85], [-5.43, 4.39, 12.91], [-2.96, 9.74, 13.72], [-4.84, 9.63, 13.77], [-4.94, 6.16, 13.82], [-7.71, 6.12, 13.84], [-0.31, 9.64, 15.68], [-2.47, 9.59, 15.7], [-7.31, 6.12, 15.75], [-5.43, 6.02, 15.8], [-2.96, 11.36, 16.61], [-4.84, 11.26, 16.67], [-0.0, 7.78, 16.72], [-2.77, 7.74, 16.74], [-5.24, 4.48, 18.57], [-2.47, 11.22, 18.6], [-2.38, 7.75, 18.64], [-0.5, 7.64, 18.7], [-7.9, 6.2, 19.51], [-4.84, 12.88, 19.57], [-0.0, 9.41, 19.61], [-2.77, 9.37, 19.64], [-5.2, 6.16, 21.52], [-7.4, 6.1, 21.5], [-2.43, 9.38, 21.55], [-0.54, 9.3, 21.6], [-2.95, 7.9, 22.63], [-4.87, 7.75, 22.58], [-4.92, 4.29, 22.48], [-2.76, 11.01, 22.48], [-0.04, 7.96, 25.17], [-2.18, 7.86, 24.62], [-2.34, 11.02, 24.31], [-5.35, 4.17, 24.52], [-3.06, 9.63, 25.33], [-4.9, 9.28, 25.33], [-4.78, 5.96, 25.36], [-8.05, 5.62, 25.31], [-5.37, 11.51, 7.14], [2.52, 4.68, 6.98], [-7.2, 8.01, 7.47], [-5.46, 7.91, 7.1], [1.93, 6.41, 7.92], [0.04, 6.36, 7.95], [-4.94, 9.66, 7.97], [-7.7, 9.68, 8.08], [4.61, 6.38, 9.91], [2.46, 6.29, 9.94], [-7.3, 9.66, 10.0], [-5.43, 9.54, 10.0], [-7.9, 8.08, 10.81], [0.08, 1.21, 10.88], [-4.94, 11.3, 10.92], [2.16, 4.48, 10.96], [-5.24, 8.01, 12.78], [-7.4, 7.97, 12.8], [2.56, 4.5, 12.85], [-5.43, 11.18, 12.91], [1.97, 2.95, 13.72], [0.09, 2.85, 13.77], [-4.94, 12.94, 13.82], [2.16, 6.12, 13.84], [-5.24, 9.64, 15.68], [-7.4, 9.59, 15.7], [2.56, 6.12, 15.75], [-5.43, 12.8, 15.8], [1.97, 4.58, 16.61], [0.09, 4.47, 16.67], [-4.94, 7.78, 16.72], [-7.71, 7.74, 16.74], [-5.24, 11.26, 18.57], [2.46, 4.44, 18.6], [-7.31, 7.75, 18.64], [-5.43, 7.64, 18.7], [1.97, 6.2, 19.51], [0.09, 6.1, 19.57], [-4.94, 9.41, 19.61], [-7.71, 9.37, 19.64], [-5.21, 12.86, 21.46], [2.56, 6.06, 21.46], [-7.31, 9.36, 21.55], [-5.41, 9.27, 21.64], [-7.9, 7.84, 22.5], [0.09, 0.92, 22.39], [-4.98, 11.01, 22.57], [2.17, 4.22, 22.49], [-5.5, 7.71, 24.51], [-7.77, 7.68, 24.58], [2.32, 4.15, 24.46], [-5.67, 10.74, 24.55], [1.33, 2.75, 25.4], [-0.47, 2.68, 24.79], [-5.25, 12.62, 25.32], [2.31, 5.85, 25.37], [-0.44, 4.73, 7.14], [-2.42, 4.68, 6.98], [2.67, 8.01, 7.47], [-0.53, 1.12, 7.1], [-3.0, 6.41, 7.92], [-4.9, 6.36, 7.95], [-0.01, 2.88, 7.97], [-2.77, 2.9, 8.08], [-0.33, 6.38, 9.91], [-2.48, 6.29, 9.94], [-2.37, 2.87, 10.0], [-0.5, 2.75, 10.0], [1.97, 8.08, 10.81], [0.08, 7.99, 10.88], [-0.01, 4.52, 10.92], [-2.78, 4.48, 10.96], [-0.31, 1.23, 12.78], [2.46, 7.97, 12.8], [-2.38, 4.5, 12.85], [-0.5, 4.39, 12.91], [-2.96, 2.95, 13.72], [0.09, 9.63, 13.77], [-0.0, 6.16, 13.82], [-2.77, 6.12, 13.84], [-0.31, 2.85, 15.68], [-2.47, 2.81, 15.7], [-2.38, 6.12, 15.75], [-0.5, 6.02, 15.8], [-2.96, 4.58, 16.61], [-4.84, 4.47, 16.67], [-0.0, 1.0, 16.72], [2.16, 7.74, 16.74], [-0.31, 4.48, 18.57], [-2.47, 4.44, 18.6], [2.56, 7.75, 18.64], [-0.5, 0.86, 18.7], [-2.96, 6.2, 19.51], [-4.84, 6.1, 19.57], [-0.0, 2.63, 19.61], [-2.77, 2.59, 19.64], [-0.39, 6.16, 21.39], [-2.56, 6.17, 21.5], [-2.36, 2.63, 21.51], [-0.5, 2.52, 21.63], [1.93, 7.84, 22.36], [0.16, 7.74, 22.09], [0.07, 4.38, 22.35], [-2.79, 4.28, 22.38], [-0.42, 0.86, 24.2], [2.33, 7.68, 24.36], [-2.22, 4.5, 24.17], [-0.36, 4.55, 24.3], [-2.42, 2.84, 25.0], [-4.24, 2.92, 25.37], [0.21, 5.88, 25.87], [-2.75, 5.9, 25.26], [-6.35, 10.19, 37.73], [-3.48, 10.74, 37.82], [-3.48, 10.75, 35.81], [-4.71, 9.05, 35.84], [-5.12, 11.88, 35.82], [-3.48, 10.74, 33.82], [-6.35, 10.18, 33.68], [-4.7, 9.06, 31.65], [-5.12, 11.87, 31.7], [-3.48, 10.75, 31.64], [-4.77, 9.01, 29.48], [-5.12, 11.88, 29.53], [-6.36, 10.18, 29.63], [-3.26, 10.99, 26.97], [-4.86, 9.13, 27.26], [-5.07, 11.92, 27.39], [-3.06, 7.92, 37.73], [-0.19, 8.48, 37.82], [-0.19, 8.49, 35.81], [-1.42, 6.79, 35.84], [-1.83, 9.62, 35.82], [-0.19, 8.48, 33.82], [-3.06, 7.92, 33.68], [-1.42, 6.78, 31.76], [-1.83, 9.62, 31.8], [-0.19, 8.5, 31.63], [-1.44, 6.8, 29.64], [-1.81, 9.62, 29.65], [-3.08, 7.95, 29.55], [-0.31, 8.44, 27.58], [-1.38, 6.73, 27.52], [-1.87, 9.7, 27.64], [0.23, 5.66, 37.73], [3.1, 6.22, 37.82], [3.1, 6.23, 35.81], [1.87, 4.53, 35.84], [1.46, 7.35, 35.82], [3.1, 6.22, 33.82], [0.23, 5.66, 33.68], [1.86, 4.53, 31.8], [1.47, 7.37, 31.76], [3.12, 6.23, 31.61], [1.9, 4.57, 29.69], [1.44, 7.35, 29.62], [0.2, 5.65, 29.67], [2.97, 6.16, 27.57], [1.8, 4.49, 27.64], [1.3, 7.24, 27.54], [-8.82, 6.79, 37.73], [-5.95, 7.35, 37.82], [-5.94, 7.36, 35.81], [-7.18, 5.66, 35.84], [-7.59, 8.48, 35.82], [-5.95, 7.35, 33.82], [-8.82, 6.79, 33.68], [-7.18, 5.66, 31.82], [-7.59, 8.5, 31.8], [-5.93, 7.37, 31.63], [-7.12, 5.72, 29.7], [-7.56, 8.46, 29.66], [-8.83, 6.78, 29.62], [-5.97, 7.4, 27.64], [-7.02, 5.63, 27.68], [-7.65, 8.35, 27.59], [-5.53, 4.53, 37.73], [-2.66, 5.09, 37.82], [-2.65, 5.09, 35.81], [-3.89, 3.4, 35.84], [-4.3, 6.22, 35.82], [-2.66, 5.09, 33.82], [-5.53, 4.53, 33.68], [-3.88, 3.39, 31.65], [-4.29, 6.23, 31.72], [-2.65, 5.07, 31.61], [-3.9, 3.39, 29.47], [-4.3, 6.23, 29.56], [-5.52, 4.53, 29.69], [-2.63, 5.11, 27.41], [-4.02, 3.37, 27.27], [-4.35, 6.19, 27.44], [-2.24, 2.27, 37.73], [0.63, 2.83, 37.82], [0.64, 2.83, 35.81], [-0.6, 1.14, 35.84], [-1.01, 3.96, 35.82], [0.63, 2.83, 33.82], [-2.24, 2.27, 33.68], [-0.6, 1.14, 31.71], [-1.03, 3.94, 31.71], [0.61, 2.82, 31.64], [-0.63, 1.09, 29.53], [-1.03, 3.96, 29.55], [-2.26, 2.26, 29.54], [0.7, 2.78, 27.43], [-0.63, 1.12, 27.44], [-0.89, 4.07, 27.38]], "relaxed_positions_A": [[-5.37, 4.73, 7.14], [-2.42, 11.46, 6.98], [-2.27, 8.01, 7.47], [-0.53, 7.91, 7.1], [-7.93, 6.41, 7.92], [-4.9, 13.14, 7.95], [-0.01, 9.66, 7.97], [-2.77, 9.68, 8.08], [-5.26, 6.38, 9.91], [-7.41, 6.29, 9.94], [-2.37, 9.66, 10.0], [-0.5, 9.54, 10.0], [-2.96, 8.08, 10.81], [-4.86, 7.99, 10.88], [-4.94, 4.52, 10.92], [-2.78, 11.26, 10.96], [-0.31, 8.01, 12.78], [-2.47, 7.97, 12.8], [-2.38, 11.28, 12.85], [-5.43, 4.39, 12.91], [-2.96, 9.74, 13.72], [-4.84, 9.63, 13.77], [-4.94, 6.16, 13.82], [-7.71, 6.12, 13.84], [-0.31, 9.64, 15.68], [-2.47, 9.59, 15.7], [-7.31, 6.12, 15.75], [-5.43, 6.02, 15.8], [-2.96, 11.36, 16.61], [-4.84, 11.26, 16.67], [-0.0, 7.78, 16.72], [-2.77, 7.74, 16.74], [-5.24, 4.48, 18.57], [-2.47, 11.22, 18.6], [-2.38, 7.75, 18.64], [-0.5, 7.64, 18.7], [-7.9, 6.2, 19.51], [-4.84, 12.88, 19.57], [-0.0, 9.41, 19.61], [-2.77, 9.37, 19.64], [-5.21, 6.15, 21.5], [-7.4, 6.1, 21.51], [-2.42, 9.37, 21.56], [-0.53, 9.31, 21.59], [-2.92, 7.89, 22.62], [-4.85, 7.75, 22.6], [-4.92, 4.29, 22.5], [-2.77, 11.01, 22.46], [-0.05, 7.92, 25.15], [-2.2, 7.83, 24.68], [-2.35, 10.99, 24.29], [-5.37, 4.15, 24.52], [-3.07, 9.63, 25.34], [-4.9, 9.27, 25.32], [-4.86, 5.94, 25.42], [-8.06, 5.61, 25.27], [-5.37, 11.51, 7.14], [2.52, 4.68, 6.98], [-7.2, 8.01, 7.47], [-5.46, 7.91, 7.1], [1.93, 6.41, 7.92], [0.04, 6.36, 7.95], [-4.94, 9.66, 7.97], [-7.7, 9.68, 8.08], [4.61, 6.38, 9.91], [2.46, 6.29, 9.94], [-7.3, 9.66, 10.0], [-5.43, 9.54, 10.0], [-7.9, 8.08, 10.81], [0.08, 1.21, 10.88], [-4.94, 11.3, 10.92], [2.16, 4.48, 10.96], [-5.24, 8.01, 12.78], [-7.4, 7.97, 12.8], [2.56, 4.5, 12.85], [-5.43, 11.18, 12.91], [1.97, 2.95, 13.72], [0.09, 2.85, 13.77], [-4.94, 12.94, 13.82], [2.16, 6.12, 13.84], [-5.24, 9.64, 15.68], [-7.4, 9.59, 15.7], [2.56, 6.12, 15.75], [-5.43, 12.8, 15.8], [1.97, 4.58, 16.61], [0.09, 4.47, 16.67], [-4.94, 7.78, 16.72], [-7.71, 7.74, 16.74], [-5.24, 11.26, 18.57], [2.46, 4.44, 18.6], [-7.31, 7.75, 18.64], [-5.43, 7.64, 18.7], [1.97, 6.2, 19.51], [0.09, 6.1, 19.57], [-4.94, 9.41, 19.61], [-7.71, 9.37, 19.64], [-5.22, 12.86, 21.44], [2.54, 6.07, 21.48], [-7.3, 9.36, 21.56], [-5.4, 9.27, 21.63], [-7.91, 7.84, 22.47], [0.09, 0.93, 22.4], [-4.98, 11.02, 22.58], [2.17, 4.23, 22.47], [-5.48, 7.7, 24.47], [-7.76, 7.69, 24.58], [2.34, 4.13, 24.47], [-5.65, 10.74, 24.52], [1.37, 2.72, 25.32], [-0.46, 2.67, 24.84], [-5.24, 12.64, 25.34], [2.3, 5.82, 25.36], [-0.44, 4.73, 7.14], [-2.42, 4.68, 6.98], [2.67, 8.01, 7.47], [-0.53, 1.12, 7.1], [-3.0, 6.41, 7.92], [-4.9, 6.36, 7.95], [-0.01, 2.88, 7.97], [-2.77, 2.9, 8.08], [-0.33, 6.38, 9.91], [-2.48, 6.29, 9.94], [-2.37, 2.87, 10.0], [-0.5, 2.75, 10.0], [1.97, 8.08, 10.81], [0.08, 7.99, 10.88], [-0.01, 4.52, 10.92], [-2.78, 4.48, 10.96], [-0.31, 1.23, 12.78], [2.46, 7.97, 12.8], [-2.38, 4.5, 12.85], [-0.5, 4.39, 12.91], [-2.96, 2.95, 13.72], [0.09, 9.63, 13.77], [-0.0, 6.16, 13.82], [-2.77, 6.12, 13.84], [-0.31, 2.85, 15.68], [-2.47, 2.81, 15.7], [-2.38, 6.12, 15.75], [-0.5, 6.02, 15.8], [-2.96, 4.58, 16.61], [-4.84, 4.47, 16.67], [-0.0, 1.0, 16.72], [2.16, 7.74, 16.74], [-0.31, 4.48, 18.57], [-2.47, 4.44, 18.6], [2.56, 7.75, 18.64], [-0.5, 0.86, 18.7], [-2.96, 6.2, 19.51], [-4.84, 6.1, 19.57], [-0.0, 2.63, 19.61], [-2.77, 2.59, 19.64], [-0.38, 6.16, 21.4], [-2.55, 6.16, 21.52], [-2.37, 2.62, 21.53], [-0.5, 2.51, 21.6], [1.92, 7.83, 22.37], [0.13, 7.74, 22.18], [0.06, 4.36, 22.39], [-2.8, 4.27, 22.38], [-0.43, 0.85, 24.2], [2.32, 7.67, 24.39], [-2.24, 4.5, 24.19], [-0.38, 4.54, 24.32], [-2.44, 2.84, 24.99], [-4.26, 2.9, 25.38], [0.25, 5.81, 25.93], [-2.84, 5.9, 25.22], [-6.4, 10.15, 37.69], [-3.53, 10.71, 37.77], [-3.53, 10.71, 35.77], [-4.76, 9.02, 35.79], [-5.17, 11.84, 35.78], [-3.53, 10.71, 33.77], [-6.4, 10.15, 33.63], [-4.76, 9.02, 31.67], [-5.17, 11.83, 31.66], [-3.53, 10.72, 31.61], [-4.8, 8.99, 29.54], [-5.09, 11.79, 29.48], [-6.41, 10.15, 29.57], [-3.24, 11.01, 26.96], [-4.92, 9.11, 27.22], [-5.06, 11.88, 27.37], [-3.11, 7.89, 37.69], [-0.24, 8.45, 37.77], [-0.24, 8.45, 35.77], [-1.47, 6.76, 35.79], [-1.89, 9.58, 35.78], [-0.24, 8.45, 33.77], [-3.11, 7.89, 33.63], [-1.48, 6.76, 31.72], [-1.89, 9.59, 31.79], [-0.24, 8.46, 31.59], [-1.49, 6.76, 29.6], [-1.95, 9.63, 29.65], [-3.13, 7.9, 29.55], [-0.34, 8.42, 27.59], [-1.43, 6.73, 27.5], [-1.92, 9.68, 27.65], [0.18, 5.63, 37.69], [3.04, 6.18, 37.77], [3.05, 6.19, 35.77], [1.82, 4.49, 35.79], [1.4, 7.32, 35.78], [3.05, 6.19, 33.77], [0.17, 5.63, 33.63], [1.82, 4.49, 31.75], [1.41, 7.32, 31.71], [3.06, 6.19, 31.57], [1.8, 4.47, 29.64], [1.39, 7.32, 29.59], [0.16, 5.62, 29.62], [2.95, 6.13, 27.55], [1.75, 4.49, 27.58], [1.28, 7.22, 27.52], [-8.87, 6.76, 37.69], [-6.0, 7.32, 37.77], [-6.0, 7.32, 35.77], [-7.23, 5.62, 35.79], [-7.64, 8.45, 35.78], [-6.0, 7.32, 33.77], [-8.87, 6.76, 33.63], [-7.22, 5.63, 31.79], [-7.65, 8.45, 31.75], [-5.98, 7.34, 31.62], [-7.19, 5.66, 29.69], [-7.63, 8.44, 29.61], [-8.86, 6.74, 29.57], [-5.99, 7.43, 27.6], [-7.0, 5.62, 27.62], [-7.7, 8.3, 27.56], [-5.58, 4.5, 37.69], [-2.71, 5.05, 37.77], [-2.71, 5.06, 35.77], [-3.94, 3.36, 35.79], [-4.35, 6.19, 35.78], [-2.71, 5.06, 33.77], [-5.58, 4.5, 33.63], [-3.94, 3.36, 31.63], [-4.34, 6.2, 31.7], [-2.71, 5.05, 31.58], [-3.93, 3.37, 29.45], [-4.35, 6.2, 29.55], [-5.56, 4.5, 29.63], [-2.67, 5.09, 27.43], [-4.06, 3.37, 27.25], [-4.38, 6.19, 27.47], [-2.29, 2.24, 37.69], [0.58, 2.79, 37.77], [0.58, 2.8, 35.77], [-0.65, 1.1, 35.79], [-1.06, 3.93, 35.78], [0.58, 2.8, 33.77], [-2.29, 2.23, 33.63], [-0.65, 1.09, 31.66], [-1.08, 3.91, 31.65], [0.57, 2.79, 31.59], [-0.65, 1.08, 29.49], [-1.06, 3.91, 29.49], [-2.3, 2.22, 29.54], [0.65, 2.75, 27.48], [-0.67, 1.06, 27.39], [-0.92, 4.08, 27.36]], "largest_force_eV_per_A": 0.03}, "run_times": ["structure search with the learned potential PET-MAD and D3 (264 atoms): 509 s on 16 vCPUs (Intel Xeon).", "r²SCAN+rVV10 potentials and edges of a bulk crystal in our DFT code (8 atoms): 4 s on 16 vCPUs (AMD EPYC).", "HSE06 band edges of a bulk crystal in our DFT code (8 atoms): 5 s on 16 vCPUs (AMD EPYC).", "r²SCAN+rVV10 relaxation of a slab in our DFT code, 5 runs (96 to 264 atoms): 341 to 8,766 s each on 16 vCPUs (Intel Xeon).", "r²SCAN+rVV10 single point of a slab in our DFT code (264 atoms): 1,118 s on 60 vCPUs (AMD EPYC).", "r²SCAN+rVV10 relaxation of a slab in our DFT code, 2 runs (168 to 264 atoms): 76 to 768 s each on 16 vCPUs (AMD EPYC, Intel Xeon).", "r²SCAN+rVV10 single point of a slab in our DFT code (168 atoms): 209 s on 16 vCPUs (Intel Xeon).", "r²SCAN+rVV10 single point of a slab in our DFT code, 2 runs (96 atoms): 467 to 608 s each on 16 vCPUs (Intel Xeon).", "r²SCAN+rVV10 single point of a slab in our DFT code (264 atoms): 298 s on 60 vCPUs (AMD EPYC)."]}